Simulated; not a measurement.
{"material": "F-43m AlSb(110) on P-4m2 Ga₂AsP(112) [zincblende (110)]", "family": "junctions of semiconductors and insulators", "design": {"substrate": "Ga2AsP", "film": "AlSb", "fit": 1}, "method": "One abrupt interface between two stoichiometric slabs in vacuum, at 0 K, with the film strained to the substrate. Indices are on the axes of each space group's standard setting. Each crystal was relaxed beforehand in r²SCAN+rVV10 in VASP. The learned potential PET-MAD ranked its faces and endings, and with D3 chose the arrangement, and but for magnetic metals and some other magnets set the film's thinning and inner displacements and each slab's far face, which DFT holds as they are. r²SCAN+rVV10 in our DFT code (PAW, 480 eV, dipole correction) relaxed up to 6 Å on each side of the interface, and the same atoms of each slab alone, for up to three pairs of endings. The values are those of the pair with the highest work of separation less the cost of its two cuts, which is the potential's less what the bare slabs gain in DFT. Band edges are those of the unstrained bulk crystals in HSE06, plus any spin–orbit shift from r²SCAN in VASP, lined up by the atoms' potentials in each slab's middle, and followed to the interface along any field there.", "check_against_measurements": {"summary": "The valence offsets were compared with published measurements on 103 pairs, whatever face was measured, and the conduction offsets on 40, many of them derived from measured gaps. They were 0.91 and 0.93 eV off (root mean square). Half of the valence offsets were within 0.38 eV, but 19 missed by over 1 eV, and the worst by 3.9 eV. Sorted afterwards, those with a face that is said to be made neutral by a partly filled plane, or with a warning of a field, did no better than predicting no change, and those with a gap of over 6 eV were about 1.2 eV off. The work and the dipole are unchecked. About a fifth of the library was added after this comparison: most of its magnets, ordered alloys and semimetals, every crystal of over 24 atoms, and those with Pr, Nd or a noble gas.", "properties": {"valence offset": {"bar": "missed, with a mean error in a change of 0.92 eV, against a bar of 0.35 and 1.76 for predicting no change", "least_change_taken_as_resolved": "0.95 eV"}, "conduction offset": {"bar": "missed, with a mean error in a change of 0.70 eV, against a bar of 0.35 and 1.42 for predicting no change", "least_change_taken_as_resolved": "0.95 eV"}}}, "known_limit": "Our DFT code often warns that a k-mesh, which is shifted off Γ, lacks the crystal's symmetry. For 107 bulk crystals with that warning, the HSE06 gaps were within 0.1 eV of VASP's. Its effect on the slabs is untested.", "warnings": ["Ga₂AsP is a small ordered cell, which stands for a crystal whose mixed atoms are usually disordered. Its gap and band edges may differ from a random one's by a few tenths of an eV.", "Nothing tests how far the two crystals would react in time, or whether this interface could be grown. Other faces, endings or oxygen contents can give very different values."], "substrate": {"formula": "Ga2AsP", "space_group": "P-4m2", "lattice_lengths_A": [3.912, 3.912, 5.561], "face": "(112)", "cells_in_the_ending": 1, "outer_planes_before_relaxing": "Ga₂AsP, Ga₂AsP at 2.0 Å", "on_the_relaxed_bare_face": "each element's outermost atom lies at a depth of 0.0 Å for As, 0.1 Å for P and 0.7 Å for Ga", "hse06_gap_eV": 1.76, "r2scan_rvv10_gap_without_spin_orbit_coupling_eV": 1.45, "spin_orbit_coupling_included": true, "bare_ionisation_energy_eV": 5.39, "bare_electron_affinity_eV": 3.63}, "film": {"formula": "AlSb", "space_group": "F-43m", "lattice_lengths_A": [6.165, 6.165, 6.165], "face": "(110)", "cells_in_the_ending": 1, "outer_planes_before_relaxing": "AlSb, AlSb at 2.2 Å", "on_the_relaxed_bare_face": "each element's outermost atom lies at a depth of 0.0 Å for Sb and 0.8 Å for Al", "note": "The lattice lengths are the unstrained crystal's, and the bare levels the strained film's.", "hse06_gap_eV": 1.55, "r2scan_rvv10_gap_without_spin_orbit_coupling_eV": 1.45, "spin_orbit_coupling_included": true, "bare_ionisation_energy_eV": 5.23, "bare_electron_affinity_eV": 3.68}, "fit": "3 cells of AlSb(110) on 2 of Ga₂AsP(112), with [1-1-2] along [11-1], in 86.8 Å² and 162 atoms; the film is strained by +3.9% and +3.6% in the plane and −2.1% along its normal", "values": {"valence_offset_eV": 0.1, "conduction_offset_eV": -0.11, "work_of_separation_J_per_m2": 0.85, "shortest_distance_across_A": 2.41, "interface_dipole_eV": -0.06, "alignment": "between types I and II, as the two valence edges are nearly level"}, "standard_errors": {}, "definitions": {"valence_offset_eV": "The film's valence edge less the substrate's.", "conduction_offset_eV": "The film's conduction edge less the substrate's.", "work_of_separation_J_per_m2": "The energy to part the interface into two relaxed slabs, with the film still strained.", "shortest_distance_across_A": "The shortest distance between an atom of the substrate and one of the film.", "interface_dipole_eV": "How far joining raises the film's levels against the substrate's, from where a common vacuum level puts them."}, "search": ["the learned potential PET-MAD, with D3's dispersion, relaxed 32 placings, and has a work of separation of 0.83 J/m² for this one", "Ga₂AsP ends, before relaxing and in one cell of its face, in Ga₂AsP, Ga₂AsP at 2.0 Å", "AlSb ends, before relaxing and in one cell of its face, in AlSb, AlSb at 2.2 Å", "Ga₂AsP's indices are on its ordered cell's axes, and its (112) is the (110) face of its parent zincblende"], "other_endings": [], "bonding": "shortest distance across 2.41 Å (Al–P, the film's atom first); contacts within 1.17 times their covalent radii and 0.7 Å of both atoms' shortest: Al–P 2.3 per nm² at 2.41–2.54 Å, Al–Ga 2.3 per nm² at 2.51–2.83 Å, Sb–As 1.2 per nm² at 2.64 Å, Sb–Ga 2.3 per nm² at 2.65–2.67 Å", "structure": {"cell_A": [[0.0, 7.845, 0.0], [-11.065, 0.0, 0.0], [0.0, 0.0, 60.48]], "symbols": "Ga As P Ga Ga As P Ga Ga As P Ga Ga As P Ga Ga As P Ga Ga As P Ga Ga As P Ga Ga As P Ga Ga As P Ga Ga As P Ga Ga As P Ga Ga As P Ga Ga As P Ga Ga As P Ga Ga As P Ga Ga As P Ga Ga As P Ga Ga As P Ga Ga As P Ga Ga As P Ga Ga As P Ga Ga As P Ga Ga As P Ga Ga As P Ga Al Sb Al Sb Al Sb Al Sb Al Sb Al Sb Al Sb Al Sb Al Sb Al Sb Al Sb Al Sb Al Sb Al Sb Al Sb Al Sb Al Sb Al Sb Al Sb Al Sb Al Sb Al Sb Al Sb Al Sb Al Sb Al Sb Al Sb Al Sb Al Sb Al Sb Al Sb Al Sb Al Sb", "substrate_atoms": 96, "positions_from_the_learned_potential_A": [[-3.71, 3.82, 8.2], [-2.58, 5.83, 7.52], [-2.62, 1.84, 7.65], [-3.8, 7.78, 8.24], [-1.37, 1.84, 9.67], [-5.54, 3.85, 9.76], [-5.54, 7.76, 9.79], [-1.41, 5.85, 9.7], [-4.12, 7.74, 11.72], [-2.74, 1.89, 11.71], [-2.75, 5.8, 11.7], [-4.15, 3.88, 11.76], [-1.38, 5.77, 13.65], [-5.53, 7.76, 13.68], [-5.53, 3.84, 13.68], [-1.38, 1.92, 13.72], [-4.15, 3.82, 15.61], [-2.77, 5.81, 15.64], [-2.77, 1.89, 15.64], [-4.15, 7.81, 15.68], [-1.38, 1.87, 17.57], [-5.53, 3.86, 17.6], [-5.53, 7.78, 17.6], [-1.38, 5.86, 17.64], [-4.15, 7.76, 19.53], [-2.77, 1.91, 19.56], [-2.77, 5.83, 19.56], [-4.15, 3.91, 19.6], [-1.38, 5.81, 21.49], [-5.53, 7.8, 21.53], [-5.53, 3.88, 21.53], [-1.38, 1.96, 21.56], [-4.15, 3.86, 23.45], [-2.77, 5.85, 23.49], [-2.77, 1.93, 23.49], [-4.15, 0.0, 23.52], [-1.39, 1.91, 25.37], [-5.54, 3.9, 25.46], [-5.5, 7.78, 25.46], [-1.38, 5.89, 25.5], [-4.11, 7.73, 27.41], [-2.92, 1.97, 27.29], [-2.72, 5.83, 27.49], [-4.24, 4.03, 27.52], [-1.25, 5.66, 29.39], [-5.59, 0.0, 29.34], [-5.6, 4.09, 29.47], [-1.07, 1.86, 28.7], [-9.24, 3.82, 8.2], [-8.11, 5.83, 7.52], [-8.15, 1.84, 7.65], [-9.33, 7.78, 8.24], [-6.9, 1.84, 9.67], [-0.01, 3.85, 9.76], [-0.0, 7.76, 9.79], [-6.94, 5.85, 9.7], [-9.65, 7.74, 11.72], [-8.27, 1.89, 11.71], [-8.28, 5.8, 11.7], [-9.68, 3.88, 11.76], [-6.92, 5.77, 13.65], [-11.07, 7.76, 13.68], [-0.0, 3.84, 13.68], [-6.92, 1.92, 13.72], [-9.68, 3.82, 15.61], [-8.3, 5.81, 15.64], [-8.3, 1.89, 15.64], [-9.68, 7.81, 15.68], [-6.92, 1.87, 17.57], [-0.0, 3.86, 17.6], [-11.07, 7.78, 17.6], [-6.92, 5.86, 17.64], [-9.68, 7.76, 19.53], [-8.3, 1.91, 19.56], [-8.3, 5.83, 19.56], [-9.68, 3.91, 19.6], [-6.92, 5.81, 21.49], [-11.07, 7.8, 21.53], [-0.0, 3.88, 21.53], [-6.92, 1.96, 21.56], [-9.68, 3.86, 23.45], [-8.3, 5.85, 23.49], [-8.3, 1.93, 23.49], [-9.68, 0.0, 23.52], [-6.88, 1.86, 25.4], [-11.06, 3.89, 25.42], [-0.01, 7.83, 25.47], [-6.92, 5.89, 25.47], [-9.72, 7.8, 27.45], [-8.2, 1.87, 27.41], [-8.34, 5.87, 27.35], [-9.53, 3.86, 27.3], [-7.22, 5.93, 29.42], [-11.02, 7.78, 29.59], [-10.87, 3.75, 29.18], [-6.89, 2.09, 29.48], [-0.21, 2.31, 52.2], [-1.34, 4.63, 52.96], [-0.48, 5.83, 50.72], [-8.81, 5.78, 50.65], [-0.46, 1.94, 48.52], [-1.4, 4.53, 48.53], [-0.47, 5.86, 46.39], [-8.79, 5.82, 46.4], [-0.47, 1.93, 44.26], [-1.42, 4.51, 44.26], [-0.47, 5.86, 42.13], [-8.79, 5.82, 42.13], [-0.47, 1.93, 39.99], [-1.42, 4.51, 39.99], [-0.47, 5.86, 37.86], [-8.79, 5.82, 37.86], [-0.48, 1.93, 35.7], [-1.43, 4.52, 35.75], [-0.6, 5.93, 33.62], [-8.94, 5.66, 33.68], [-0.0, 2.25, 31.24], [-1.78, 4.48, 31.69], [-3.9, 4.92, 52.2], [-5.03, 7.24, 52.96], [-4.17, 0.6, 50.72], [-1.44, 0.55, 50.65], [-4.15, 4.56, 48.52], [-5.09, 7.14, 48.53], [-4.16, 0.63, 46.39], [-1.42, 0.59, 46.4], [-4.16, 4.55, 44.26], [-5.1, 7.13, 44.26], [-4.16, 0.63, 42.13], [-1.42, 0.59, 42.13], [-4.16, 4.55, 39.99], [-5.1, 7.13, 39.99], [-4.16, 0.63, 37.86], [-1.42, 0.59, 37.86], [-4.14, 4.59, 35.77], [-5.08, 7.15, 35.69], [-3.96, 0.78, 33.67], [-1.25, 0.73, 33.41], [-4.44, 4.57, 31.53], [-5.15, 7.13, 31.84], [-7.59, 7.54, 52.2], [-8.72, 2.01, 52.96], [-7.86, 3.22, 50.72], [-5.13, 3.17, 50.65], [-7.84, 7.17, 48.52], [-8.78, 1.91, 48.53], [-7.84, 3.24, 46.39], [-5.1, 3.2, 46.4], [-7.84, 7.16, 44.26], [-8.79, 1.9, 44.26], [-7.84, 3.24, 42.13], [-5.1, 3.2, 42.13], [-7.84, 7.16, 39.99], [-8.79, 1.9, 39.99], [-7.84, 3.24, 37.86], [-5.1, 3.2, 37.86], [-7.86, 7.12, 35.7], [-8.82, 1.83, 35.79], [-7.83, 3.18, 33.73], [-5.14, 3.22, 33.69], [-7.87, 6.91, 31.62], [-8.45, 1.72, 31.6]], "relaxed_positions_A": [[-3.71, 3.82, 8.2], [-2.58, 5.83, 7.52], [-2.62, 1.84, 7.65], [-3.8, 7.78, 8.24], [-1.37, 1.84, 9.67], [-5.54, 3.85, 9.76], [-5.54, 7.76, 9.79], [-1.41, 5.85, 9.7], [-4.12, 7.74, 11.72], [-2.74, 1.89, 11.71], [-2.75, 5.8, 11.7], [-4.15, 3.88, 11.76], [-1.38, 5.77, 13.65], [-5.53, 7.76, 13.68], [-5.53, 3.84, 13.68], [-1.38, 1.92, 13.72], [-4.15, 3.82, 15.61], [-2.77, 5.81, 15.64], [-2.77, 1.89, 15.64], [-4.15, 7.81, 15.68], [-1.38, 1.87, 17.57], [-5.53, 3.86, 17.6], [-5.53, 7.78, 17.6], [-1.38, 5.86, 17.64], [-4.15, 7.76, 19.53], [-2.77, 1.91, 19.56], [-2.77, 5.83, 19.56], [-4.15, 3.91, 19.6], [-1.38, 5.81, 21.49], [-5.53, 7.8, 21.53], [-5.53, 3.88, 21.53], [-1.38, 1.96, 21.56], [-4.15, 3.86, 23.45], [-2.77, 5.85, 23.49], [-2.77, 1.93, 23.49], [-4.15, 0.0, 23.52], [-1.39, 1.91, 25.38], [-5.54, 3.9, 25.47], [-5.5, 7.78, 25.46], [-1.38, 5.89, 25.5], [-4.12, 7.72, 27.41], [-2.92, 1.96, 27.31], [-2.71, 5.83, 27.48], [-4.23, 4.03, 27.53], [-1.24, 5.66, 29.37], [-5.6, 0.0, 29.34], [-5.61, 4.09, 29.47], [-1.04, 1.84, 28.7], [-9.24, 3.82, 8.2], [-8.11, 5.83, 7.52], [-8.15, 1.84, 7.65], [-9.33, 7.78, 8.24], [-6.9, 1.84, 9.67], [-0.01, 3.85, 9.76], [-0.0, 7.76, 9.79], [-6.94, 5.85, 9.7], [-9.65, 7.74, 11.72], [-8.27, 1.89, 11.71], [-8.28, 5.8, 11.7], [-9.68, 3.88, 11.76], [-6.92, 5.77, 13.65], [-11.07, 7.76, 13.68], [0.0, 3.84, 13.68], [-6.92, 1.92, 13.72], [-9.68, 3.82, 15.61], [-8.3, 5.81, 15.64], [-8.3, 1.89, 15.64], [-9.68, 7.81, 15.68], [-6.92, 1.87, 17.57], [0.0, 3.86, 17.6], [-11.07, 7.78, 17.6], [-6.92, 5.86, 17.64], [-9.68, 7.76, 19.53], [-8.3, 1.91, 19.56], [-8.3, 5.83, 19.56], [-9.68, 3.91, 19.6], [-6.92, 5.81, 21.49], [-11.07, 7.8, 21.53], [0.0, 3.88, 21.53], [-6.92, 1.96, 21.56], [-9.68, 3.86, 23.45], [-8.3, 5.85, 23.49], [-8.3, 1.93, 23.49], [-9.68, 0.0, 23.52], [-6.87, 1.86, 25.4], [-11.06, 3.89, 25.42], [-0.01, 7.83, 25.47], [-6.92, 5.9, 25.47], [-9.72, 7.8, 27.44], [-8.19, 1.86, 27.41], [-8.35, 5.86, 27.36], [-9.54, 3.84, 27.3], [-7.22, 5.93, 29.42], [-10.99, 7.76, 29.6], [-10.87, 3.75, 29.2], [-6.9, 2.09, 29.49], [-0.21, 2.32, 52.23], [-1.34, 4.63, 52.98], [-0.48, 5.84, 50.75], [-8.81, 5.79, 50.67], [-0.46, 1.95, 48.55], [-1.4, 4.53, 48.56], [-0.46, 5.86, 46.42], [-8.79, 5.83, 46.42], [-0.46, 1.94, 44.29], [-1.41, 4.52, 44.29], [-0.46, 5.86, 42.15], [-8.79, 5.83, 42.15], [-0.46, 1.94, 40.02], [-1.41, 4.52, 40.02], [-0.46, 5.86, 37.88], [-8.79, 5.83, 37.88], [-0.48, 1.93, 35.72], [-1.42, 4.53, 35.78], [-0.6, 5.94, 33.66], [-8.94, 5.67, 33.71], [-0.01, 2.32, 31.29], [-1.79, 4.52, 31.7], [-3.9, 4.93, 52.23], [-5.02, 7.25, 52.98], [-4.17, 0.61, 50.75], [-1.43, 0.56, 50.67], [-4.15, 4.57, 48.55], [-5.09, 7.15, 48.56], [-4.15, 0.63, 46.42], [-1.41, 0.6, 46.42], [-4.15, 4.56, 44.29], [-5.1, 7.13, 44.29], [-4.15, 0.63, 42.15], [-1.41, 0.6, 42.15], [-4.15, 4.56, 40.02], [-5.1, 7.13, 40.02], [-4.15, 0.63, 37.88], [-1.41, 0.6, 37.88], [-4.13, 4.6, 35.78], [-5.08, 7.17, 35.7], [-3.96, 0.79, 33.68], [-1.25, 0.75, 33.42], [-4.45, 4.56, 31.53], [-5.15, 7.13, 31.84], [-7.59, 7.55, 52.23], [-8.71, 2.02, 52.98], [-7.86, 3.23, 50.75], [-5.12, 3.18, 50.67], [-7.83, 7.18, 48.55], [-8.77, 1.92, 48.56], [-7.84, 3.25, 46.42], [-5.1, 3.21, 46.42], [-7.84, 7.17, 44.29], [-8.79, 1.9, 44.29], [-7.84, 3.25, 42.15], [-5.1, 3.21, 42.15], [-7.84, 7.17, 40.02], [-8.79, 1.9, 40.02], [-7.84, 3.25, 37.88], [-5.1, 3.21, 37.88], [-7.86, 7.13, 35.72], [-8.82, 1.84, 35.81], [-7.82, 3.17, 33.75], [-5.15, 3.23, 33.72], [-7.89, 6.91, 31.63], [-8.47, 1.73, 31.62]], "largest_force_eV_per_A": 0.024}, "run_times": ["structure search with the learned potential PET-MAD and D3 (162 atoms): 229 s on 16 vCPUs (AMD EPYC).", "r²SCAN+rVV10 potentials and edges of a bulk crystal in our DFT code, 2 runs (2 to 4 atoms): 7 to 8 s each on 16 vCPUs (AMD EPYC, Intel Xeon).", "HSE06 band edges of a bulk crystal in our DFT code, 2 runs (2 to 4 atoms): 6 to 15 s each on 16 vCPUs (AMD EPYC).", "r²SCAN+rVV10 relaxation of a slab in our DFT code, 3 runs (66 to 162 atoms): 40 to 282 s each on 16 vCPUs (AMD EPYC).", "r²SCAN+rVV10 single point of a slab in our DFT code, 3 runs (66 to 162 atoms): 44 to 306 s each on 16 vCPUs (AMD EPYC)."]}